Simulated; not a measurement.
{"series": "Pairs of As on a site of N with a defect on a site of Ga in wurtzite GaN, at the charge 0", "what_changes": "the partner", "about": "These values are gathered from the members' own records, and the series may have further members that aren't given here. A pair of members is compared in the methods that have both. The methods disagree on it if two put it in opposite orders, each by more than any stated margin, and it's otherwise too close to tell if one is within that margin. Signs are counted likewise. A percentage is null where the mean size is within the margin. Agreement between methods doesn't show that they're right.", "quantities": [{"quantity": "the relaxation volume, in Å³", "methods_and_checks": ["Plane-wave PAW DFT, from supercells' stresses, with each method on its own lattice. Against measurements, and as a share of their mean size, HSE06 missed the volumes of 12 dopants in Si, Ge, GaAs and diamond by 20% on average, the pressure shifts of 16 levels in Si, Ge, GaAs and InP by 19%, and the traceless dipoles of 6 defects in Si and diamond by 26%, with every clear sign right. Most of those levels' shifts are largely the band's own. No other host was checked, and so no oxide or nitride."], "members": [{"member": "B on a site of Ga", "HSE06": 4.4, "DD-r²SCAN": 4.6, "r²SCAN": 4.6}, {"member": "Be on a site of Ga", "HSE06": 8.6, "DD-r²SCAN": 8.7, "r²SCAN": 8.7}, {"member": "Ca on a site of Ga", "HSE06": 26.8, "DD-r²SCAN": 26.5, "r²SCAN": 26.8}, {"member": "Cd on a site of Ga", "HSE06": 23.7, "DD-r²SCAN": 23.4, "r²SCAN": 23.7}, {"member": "Fe on a site of Ga", "HSE06": 17.4, "DD-r²SCAN": 17.3, "r²SCAN": 17.2}, {"member": "Li on a site of Ga", "HSE06": 9.6, "DD-r²SCAN": 9.5, "HSEsol": 8.9}, {"member": "Mg on a site of Ga", "HSE06": 18.5, "DD-r²SCAN": 18.3, "r²SCAN": 18.5}, {"member": "Mn on a site of Ga", "HSE06": 17.0, "DD-r²SCAN": 17.0, "r²SCAN": 16.7}, {"member": "Zn on a site of Ga", "HSE06": 17.2, "DD-r²SCAN": 16.9, "r²SCAN": 17.0}], "agreement": {"margin": 0.7, "all methods": {"on_each_member's_sign": {"agree": 9, "disagree": 0}, "on_each_pair's_order": {"agree": 33, "disagree": 0, "too_close_to_tell": 3}}, "DD-r²SCAN against HSE06": {"on_each_member's_sign": {"agree": 9, "disagree": 0}, "on_each_pair's_order": {"agree": 33, "disagree": 0, "too_close_to_tell": 3}, "mean_difference": -0.111, "mean_absolute_difference_as_percent_of_the_mean_size": 1.1, "mean_absolute_difference_in_changes_between_members_as_percent_of_their_mean_size": 2.5}, "r²SCAN against HSE06": {"on_each_member's_sign": {"agree": 8, "disagree": 0}, "on_each_pair's_order": {"agree": 25, "disagree": 0, "too_close_to_tell": 3}, "mean_difference": -0.05, "mean_absolute_difference_as_percent_of_the_mean_size": 0.7, "mean_absolute_difference_in_changes_between_members_as_percent_of_their_mean_size": 2.4}}}]}